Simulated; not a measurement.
{"series": "On surfaces of AlF₃, a metal atom takes 2 NH₃", "what_changes": "the face or the site", "about": "These values are gathered from the members' own records, and the series may have further members that aren't given here. A pair of members is compared in the methods that have both. The methods disagree on it if two put it in opposite orders, each by more than any stated margin, and it's otherwise too close to tell if one is within that margin. Signs are counted likewise. A percentage is null where the mean size is within the margin. Agreement between methods doesn't show that they're right.", "quantities": [{"quantity": "the energy to take up the last ligand, in eV", "methods_and_checks": ["A model of a step in thermal atomic layer etching. Materials and reagents are varied systematically, so this pair needn't be a known or workable etch. Each value is the energy of its equation's right side less the left, so a large positive one is a very unfavourable step. What isn't in square brackets is a gas. Each gas is the one written molecule, though some would condense or form dimers, as those of Al and Ga do strongly. Plane-wave PAW DFT, with no zero-point terms. Learned potentials proposed the structures, r²SCAN+rVV10 converged them, and any other method is a single point on those. RPBE has no dispersion term, so can put a state that dispersion binds, as it does a large adsorbed molecule, far too high. This sort of step hasn't been checked against measurements on surfaces. With two or more ligands on the atom, one search alone can miss a far lower form. "], "members": [{"member": "amorphous AlF₃", "note": "[Al with 1 NH₃] + NH₃ → [Al with 2 NH₃]. With 1 NH₃, 1 of the surface's own F has gone to a new site, and that state's energy includes this, on which the methods can differ much. With 2 NH₃, 1 of the surface's own F has gone to a new site, and that state's energy includes this, on which the methods can differ much. By a learned potential, the surface with 1 NH₃ on its Al atom is metastable by about 0.6 eV. Its own record lists a doubt.", "r²SCAN+rVV10": -1.08, "HSE06-D3(BJ)": -1.01, "rev-vdW-DF2": -0.92, "RPBE": -0.43, "ωB97M-V": -1.0}, {"member": "α-AlF₃(01-12) at its fivefold site", "note": "[Al with 1 NH₃] + NH₃ → [Al with 2 NH₃]. In r²SCAN+rVV10 the last NH₃'s uptake costs energy. Only forms that hold it on this Al atom were counted, so that state may be a forced one, whose energy includes the cost of opening the site, or a lower form was missed. The bonds that tie the atom to the surface fall from 5 to 4. By a learned potential, the surface with 2 NH₃ on its Al atom is metastable by about 2.5 eV.", "r²SCAN+rVV10": 0.32, "HSE06-D3(BJ)": 0.43, "rev-vdW-DF2": 0.38, "RPBE": 0.98, "ωB97M-V": 0.36}, {"member": "α-AlF₃(01-12) at its sixfold site", "note": "[Al with 1 NH₃] + NH₃ → [Al with 2 NH₃]. With 1 NH₃, 1 of the surface's own F has gone to a new site, and that state's energy includes this, on which the methods can differ much. With 2 NH₃, the Al atom has moved 2.7 Å from its site, and is already partly removed. By a learned potential, the surface with 2 NH₃ on its Al atom is metastable by about 2.8 eV.", "r²SCAN+rVV10": -0.33, "HSE06-D3(BJ)": -0.36, "rev-vdW-DF2": -0.39, "RPBE": -0.43, "ωB97M-V": -0.31}, {"member": "α-AlF₃(01-12) with one added AlF₃ unit", "note": "[Al with 1 NH₃] + NH₃ → [Al with 2 NH₃]. With 2 NH₃, the Al atom has moved 2.5 Å from its site. By a learned potential, the surface with 2 NH₃ on its Al atom is metastable by about 0.8 eV.", "r²SCAN+rVV10": -1.45, "HSE06-D3(BJ)": -1.31, "rev-vdW-DF2": -1.29, "RPBE": -0.79, "ωB97M-V": -1.41}, {"member": "α-AlF₃(11-20)", "note": "[Al with 1 NH₃] + NH₃ → [Al with 2 NH₃]. By a learned potential, the surface with 2 NH₃ on its Al atom is metastable by about 0.6 eV.", "r²SCAN+rVV10": -1.45, "HSE06-D3(BJ)": -1.37, "rev-vdW-DF2": -1.3, "RPBE": -0.75, "ωB97M-V": -1.36}], "agreement": {"margin": 0.03, "all methods but RPBE": {"on_each_member's_sign": {"agree": 5, "disagree": 0}, "on_each_pair's_order": {"agree": 9, "disagree": 1}}, "all methods": {"on_each_member's_sign": {"agree": 5, "disagree": 0}, "on_each_pair's_order": {"agree": 8, "disagree": 1, "too_close_to_tell": 1}}, "HSE06-D3(BJ) against r²SCAN+rVV10": {"on_each_member's_sign": {"agree": 5, "disagree": 0}, "on_each_pair's_order": {"agree": 9, "disagree": 0, "too_close_to_tell": 1}, "mean_difference": 0.074, "mean_absolute_difference_as_percent_of_the_mean_size": 9.3, "mean_absolute_difference_in_changes_between_members_as_percent_of_their_mean_size": 8.2}, "rev-vdW-DF2 against r²SCAN+rVV10": {"on_each_member's_sign": {"agree": 5, "disagree": 0}, "on_each_pair's_order": {"agree": 9, "disagree": 0, "too_close_to_tell": 1}, "mean_difference": 0.094, "mean_absolute_difference_as_percent_of_the_mean_size": 12.7, "mean_absolute_difference_in_changes_between_members_as_percent_of_their_mean_size": 11.6}, "ωB97M-V against r²SCAN+rVV10": {"on_each_member's_sign": {"agree": 5, "disagree": 0}, "on_each_pair's_order": {"agree": 9, "disagree": 0, "too_close_to_tell": 1}, "mean_difference": 0.054, "mean_absolute_difference_as_percent_of_the_mean_size": 5.8, "mean_absolute_difference_in_changes_between_members_as_percent_of_their_mean_size": 3.9}, "RPBE against r²SCAN+rVV10": {"on_each_member's_sign": {"agree": 5, "disagree": 0}, "on_each_pair's_order": {"agree": 8, "disagree": 0, "too_close_to_tell": 2}, "mean_difference": 0.514, "mean_absolute_difference_as_percent_of_the_mean_size": 59.8, "mean_absolute_difference_in_changes_between_members_as_percent_of_their_mean_size": 34.5}}}, {"quantity": "the energy for the atom to leave with its ligands, in eV", "methods_and_checks": ["A model of a step in thermal atomic layer etching. Materials and reagents are varied systematically, so this pair needn't be a known or workable etch. Each value is the energy of its equation's right side less the left, so a large positive one is a very unfavourable step. What isn't in square brackets is a gas. Each gas is the one written molecule, though some would condense or form dimers, as those of Al and Ga do strongly. Plane-wave PAW DFT, with no zero-point terms. Learned potentials proposed the structures, r²SCAN+rVV10 converged them, and any other method is a single point on those. RPBE has no dispersion term, so can put a state that dispersion binds, as it does a large adsorbed molecule, far too high. This sort of step hasn't been checked against measurements on surfaces. With two or more ligands on the atom, one search alone can miss a far lower form. "], "members": [{"member": "amorphous AlF₃", "note": "[Al with 2 NH₃] → [vacancy] + AlF₃(NH₃)₂. With 2 NH₃, 1 of the surface's own F has gone to a new site, and that state's energy includes this, on which the methods can differ much. Its own record lists a doubt.", "r²SCAN+rVV10": 4.02, "HSE06-D3(BJ)": 3.63, "rev-vdW-DF2": 3.41, "RPBE": 1.86, "ωB97M-V": 3.84}, {"member": "α-AlF₃(01-12) at its fivefold site", "note": "[Al with 2 NH₃] → [vacancy] + AlF₃(NH₃)₂. In r²SCAN+rVV10 the last NH₃'s uptake costs energy. Only forms that hold it on this Al atom were counted, so that state may be a forced one, whose energy includes the cost of opening the site, or a lower form was missed. The bonds that tie the atom to the surface fall from 5 to 4. By a learned potential, the surface with 2 NH₃ on its Al atom is metastable by about 2.5 eV. In r²SCAN+rVV10 the vacancy can heal by 0.7 eV.", "r²SCAN+rVV10": 5.03, "HSE06-D3(BJ)": 4.49, "rev-vdW-DF2": 4.12, "RPBE": 1.84, "ωB97M-V": 4.81}, {"member": "α-AlF₃(01-12) at its sixfold site", "note": "[Al with 2 NH₃] → [vacancy] + AlF₃(NH₃)₂. With 2 NH₃, the Al atom has moved 2.7 Å from its site, and is already partly removed. By a learned potential, the surface with 2 NH₃ on its Al atom is metastable by about 2.8 eV. In r²SCAN+rVV10 the vacancy can heal by 0.8 eV.", "r²SCAN+rVV10": 5.13, "HSE06-D3(BJ)": 4.73, "rev-vdW-DF2": 4.38, "RPBE": 2.81, "ωB97M-V": 4.94}, {"member": "α-AlF₃(01-12) with one added AlF₃ unit", "note": "[Al with 2 NH₃] → [vacancy] + AlF₃(NH₃)₂. With 2 NH₃, the Al atom has moved 2.5 Å from its site. By a learned potential, the surface with 2 NH₃ on its Al atom is metastable by about 0.8 eV.", "r²SCAN+rVV10": 3.67, "HSE06-D3(BJ)": 3.32, "rev-vdW-DF2": 3.15, "RPBE": 1.7, "ωB97M-V": 3.51}, {"member": "α-AlF₃(11-20)", "note": "[Al with 2 NH₃] → [vacancy] + AlF₃(NH₃)₂. By a learned potential, the surface with 2 NH₃ on its Al atom is metastable by about 0.6 eV. In r²SCAN+rVV10 the vacancy can heal by 0.9 eV.", "r²SCAN+rVV10": 5.12, "HSE06-D3(BJ)": 4.72, "rev-vdW-DF2": 4.31, "RPBE": 2.42, "ωB97M-V": 4.87}], "agreement": {"margin": 0.03, "all methods but RPBE": {"on_each_member's_sign": {"agree": 5, "disagree": 0}, "on_each_pair's_order": {"agree": 9, "disagree": 0, "too_close_to_tell": 1}}, "all methods": {"on_each_member's_sign": {"agree": 5, "disagree": 0}, "on_each_pair's_order": {"agree": 8, "disagree": 0, "too_close_to_tell": 2}}, "HSE06-D3(BJ) against r²SCAN+rVV10": {"on_each_member's_sign": {"agree": 5, "disagree": 0}, "on_each_pair's_order": {"agree": 9, "disagree": 0, "too_close_to_tell": 1}, "mean_difference": -0.416, "mean_absolute_difference_as_percent_of_the_mean_size": 9.1, "mean_absolute_difference_in_changes_between_members_as_percent_of_their_mean_size": 9.7}, "rev-vdW-DF2 against r²SCAN+rVV10": {"on_each_member's_sign": {"agree": 5, "disagree": 0}, "on_each_pair's_order": {"agree": 9, "disagree": 0, "too_close_to_tell": 1}, "mean_difference": -0.72, "mean_absolute_difference_as_percent_of_the_mean_size": 15.7, "mean_absolute_difference_in_changes_between_members_as_percent_of_their_mean_size": 24.4}, "ωB97M-V against r²SCAN+rVV10": {"on_each_member's_sign": {"agree": 5, "disagree": 0}, "on_each_pair's_order": {"agree": 9, "disagree": 0, "too_close_to_tell": 1}, "mean_difference": -0.2, "mean_absolute_difference_as_percent_of_the_mean_size": 4.4, "mean_absolute_difference_in_changes_between_members_as_percent_of_their_mean_size": 5.5}, "RPBE against r²SCAN+rVV10": {"on_each_member's_sign": {"agree": 5, "disagree": 0}, "on_each_pair's_order": {"agree": 8, "disagree": 0, "too_close_to_tell": 2}, "mean_difference": -2.47, "mean_absolute_difference_as_percent_of_the_mean_size": 53.7, "mean_absolute_difference_in_changes_between_members_as_percent_of_their_mean_size": 74.1}}}, {"quantity": "the energy of the whole removal from this site, in eV", "methods_and_checks": ["A model of a step in thermal atomic layer etching. Materials and reagents are varied systematically, so this pair needn't be a known or workable etch. Each value is the energy of its equation's right side less the left, so a large positive one is a very unfavourable step. What isn't in square brackets is a gas. Each gas is the one written molecule, though some would condense or form dimers, as those of Al and Ga do strongly. Plane-wave PAW DFT, with no zero-point terms. Learned potentials proposed the structures, r²SCAN+rVV10 converged them, and any other method is a single point on those. RPBE has no dispersion term, so can put a state that dispersion binds, as it does a large adsorbed molecule, far too high. This sort of step hasn't been checked against measurements on surfaces. With two or more ligands on the atom, one search alone can miss a far lower form. "], "members": [{"member": "amorphous AlF₃", "note": "[surface] + 2 NH₃ → [vacancy] + AlF₃(NH₃)₂. Its own record lists a doubt.", "r²SCAN+rVV10": 1.55, "HSE06-D3(BJ)": 1.21, "rev-vdW-DF2": 1.14, "RPBE": 0.32, "ωB97M-V": 1.48}, {"member": "α-AlF₃(01-12) at its fivefold site", "note": "[surface] + 2 NH₃ → [vacancy] + AlF₃(NH₃)₂. In r²SCAN+rVV10 the vacancy can heal by 0.7 eV.", "r²SCAN+rVV10": 2.85, "HSE06-D3(BJ)": 2.51, "rev-vdW-DF2": 2.21, "RPBE": 1.12, "ωB97M-V": 2.75}, {"member": "α-AlF₃(01-12) at its sixfold site", "note": "[surface] + 2 NH₃ → [vacancy] + AlF₃(NH₃)₂. In r²SCAN+rVV10 the vacancy can heal by 0.8 eV.", "r²SCAN+rVV10": 2.92, "HSE06-D3(BJ)": 2.58, "rev-vdW-DF2": 2.26, "RPBE": 1.21, "ωB97M-V": 2.81}, {"member": "α-AlF₃(01-12) with one added AlF₃ unit", "note": "[surface] + 2 NH₃ → [vacancy] + AlF₃(NH₃)₂.", "r²SCAN+rVV10": 0.67, "HSE06-D3(BJ)": 0.48, "rev-vdW-DF2": 0.3, "RPBE": -0.3, "ωB97M-V": 0.6}, {"member": "α-AlF₃(11-20)", "note": "[surface] + 2 NH₃ → [vacancy] + AlF₃(NH₃)₂. In r²SCAN+rVV10 the vacancy can heal by 0.9 eV.", "r²SCAN+rVV10": 1.44, "HSE06-D3(BJ)": 1.19, "rev-vdW-DF2": 0.97, "RPBE": 0.12, "ωB97M-V": 1.34}], "agreement": {"margin": 0.03, "all methods but RPBE": {"on_each_member's_sign": {"agree": 5, "disagree": 0}, "on_each_pair's_order": {"agree": 9, "disagree": 0, "too_close_to_tell": 1}}, "all methods": {"on_each_member's_sign": {"agree": 4, "disagree": 1}, "on_each_pair's_order": {"agree": 9, "disagree": 0, "too_close_to_tell": 1}}, "HSE06-D3(BJ) against r²SCAN+rVV10": {"on_each_member's_sign": {"agree": 5, "disagree": 0}, "on_each_pair's_order": {"agree": 9, "disagree": 0, "too_close_to_tell": 1}, "mean_difference": -0.292, "mean_absolute_difference_as_percent_of_the_mean_size": 15.5, "mean_absolute_difference_in_changes_between_members_as_percent_of_their_mean_size": 6.6}, "rev-vdW-DF2 against r²SCAN+rVV10": {"on_each_member's_sign": {"agree": 5, "disagree": 0}, "on_each_pair's_order": {"agree": 10, "disagree": 0}, "mean_difference": -0.51, "mean_absolute_difference_as_percent_of_the_mean_size": 27.0, "mean_absolute_difference_in_changes_between_members_as_percent_of_their_mean_size": 13.7}, "ωB97M-V against r²SCAN+rVV10": {"on_each_member's_sign": {"agree": 5, "disagree": 0}, "on_each_pair's_order": {"agree": 10, "disagree": 0}, "mean_difference": -0.09, "mean_absolute_difference_as_percent_of_the_mean_size": 4.8, "mean_absolute_difference_in_changes_between_members_as_percent_of_their_mean_size": 1.9}, "RPBE against r²SCAN+rVV10": {"on_each_member's_sign": {"agree": 4, "disagree": 1}, "on_each_pair's_order": {"agree": 10, "disagree": 0}, "mean_difference": -1.39, "mean_absolute_difference_as_percent_of_the_mean_size": 73.8, "mean_absolute_difference_in_changes_between_members_as_percent_of_their_mean_size": 33.8}}}]}